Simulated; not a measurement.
{"property": "how strain changes a point defect's energies", "host": "β-Si3N4", "formula": "Si3N4", "defect": "Al on a site of Si", "symbol": "Al_Si", "method": "Plane-wave PAW DFT, in a supercell of 168 sites with one k-point away from Γ, Gaussian smearing of 0.01 eV and no symmetry, at 0 K and without vibrations, dispersion or spin–orbit coupling. Each charge starts from its own lowest site, structure and spin, which a search of many sites, rebonded shapes and random moves had found in r²SCAN and HSE06, without strain and with an older build. HSE06 relaxed the atoms to 0.005 eV/Å without strain, and to 0.01 at each strain of the series. DD-r²SCAN and r²SCAN each moved the atoms again, without strain. Each method has its own lattice and elastic constants, and its cutoff's middle is 510 eV in HSE06, 570 eV in DD-r²SCAN and 570 eV in r²SCAN. DD-r²SCAN is a dielectric-dependent global hybrid on r²SCAN, whose 24.8% of exact exchange is the inverse of r²SCAN's optical permittivity. Each relaxed cell was searched for lower electronic states, with an open shell's net spin held. A strained one starts from the unstrained structure and magnetic order, so another form may come lower under strain. Dipoles come from the stress less the perfect supercell's, averaged over the defect's own symmetry. Charged formation energies have Kumagai and Oba's correction, with r²SCAN's static permittivity and its slope in the strain. Their dipoles take the band edge's own slope, in place of the program's estimated offset.", "known_error": "Against measurements, and as a share of their mean size, HSE06 missed the volumes of 12 dopants in Si, Ge, GaAs and diamond by 20% on average, the pressure shifts of 16 levels in Si, Ge, GaAs and InP by 19%, and the traceless dipoles of 6 defects in Si and diamond by 26%, with every clear sign right. Most of those levels' shifts are largely the band's own. No other host was checked, and so no oxide or nitride.", "definitions": "Strain and stress are positive in tension. The conventional cell's a lies along x and its b in the plane of x and y, and tensors are listed as xx, yy, zz, yz, xz and xy. The elastic dipole is minus the formation energy's slope in the strain, with the atoms' chemical potentials fixed. The relaxation volume is that energy's slope in the pressure, where 1 Å³ is 6.24 meV/GPa. It's the crystal's change of volume at a fixed number of sites. An atom's listed neighbours are only its nearest, and may leave out bonds that are over about a tenth longer. A charged defect's values depend on where its electrons go, and have the Fermi level tied to the valence band's top unless they name the conduction band. Where a strain splits either edge, dipoles and slopes take its mean, while the series takes the highest valence state and the lowest conduction one. Under biaxial strain the crystal is a film on the named plane with a free face, and under uniaxial stress a bar along the named direction with free sides, both by linear elasticity. Slopes are for the printed orientation under each equivalent plane or direction. The series takes at each sign the one that lowers the energy most, as if the defect could turn. Each charge is oriented and turned by itself, so the difference of two charges' printed slopes needn't be a level's. The values hold only for the printed form and its copies under the host's symmetry. Any form on an unlike site or along an unlike bond wasn't strained, though it can lie close in energy and have slopes of the other sign.", "notes": ["All the methods share a supercell and k-point that needn't have the host's symmetry. Where an unpaired electron has nearly equal orbitals to choose from, that can pick one or turn the dipole."], "host_crystal": {"space_group": "P6_3/m", "a_b_c_Å": {"HSE06": [7.598, 7.598, 2.903], "DD-r²SCAN": [7.566, 7.566, 2.892], "r²SCAN": [7.605, 7.605, 2.906]}, "volume_per_atom_Å3": {"HSE06": 10.36, "DD-r²SCAN": 10.24, "r²SCAN": 10.4}, "bulk_modulus_GPa": {"HSE06": 257, "DD-r²SCAN": 269, "r²SCAN": 254}, "elastic_constants_in_HSE06_GPa": {"C11": 439, "C12": 199, "C13": 116, "C33": 571, "C44": 109, "C66": 120}, "band_gap_eV": {"HSE06": 5.78, "DD-r²SCAN": 7.01, "r²SCAN": 4.99}, "gap_under_pressure_meV_per_GPa": {"HSE06": 13.8, "DD-r²SCAN": 14.1, "r²SCAN": 14.4}, "dipole_to_add_per_unit_charge_for_the_conduction_band_in_HSE06_eV": [-4.3, -4.3, 21.1, 0.0, 0.0, 0.0]}, "states": [{"charge": 0, "net_spin_μB": 1, "structure_in_HSE06": {"point_group_within_0.04_Å": "m", "in_words": "One Al has 4 N at 1.81 to 1.90 Å, and lies on a site of Si, which in the perfect crystal has 4 neighbours at a mean 1.73 Å. The largest moments, in μB, are 0.58 on N.", "nearest_atoms_Å": ["Al 0.00 0.00 0.00", "N 0.04 0.95 -1.54", "N -1.41 -1.14 0.00", "N 0.04 0.95 1.54", "N 1.51 -1.16 0.00"]}, "Bader_charges_and_volumes_in_HSE06": "Al +2.51 e and 3.6 Å³; the perfect host's N -2.39 e and 15.7 Å³; the perfect host's Si +3.19 e and 3.2 Å³", "elastic_dipole_eV": {"HSE06": [8.0, 11.1, 4.5, 0.0, 0.0, -0.4], "DD-r²SCAN": [8.2, 11.5, 5.2, 0.0, 0.0, -0.4], "r²SCAN": [7.2, 9.8, 5.5, 0.0, 0.0, -0.4]}, "relaxation_volume_Å3": {"HSE06": 5.0, "DD-r²SCAN": 5.0, "r²SCAN": 4.8}, "slopes_of_the_formation_energy": {"meV_per_%_of_biaxial_strain": {"(0 0 1)": {"HSE06": -173, "DD-r²SCAN": -176, "r²SCAN": -148}}, "meV_per_%_of_strain_under_uniaxial_stress": {"[1 0 0]": {"HSE06": -28, "DD-r²SCAN": -27, "r²SCAN": -24}, "[1 1 0]": {"HSE06": -55, "DD-r²SCAN": -58, "r²SCAN": -48}, "[0 1 0]": {"HSE06": -66, "DD-r²SCAN": -67, "r²SCAN": -56}}}}, {"charge": -1, "net_spin_μB": 0, "structure_in_HSE06": {"point_group_within_0.1_Å": "m", "in_words": "One Al has 4 N at 1.82 to 1.83 Å, and lies on a site of Si, which in the perfect crystal has 4 neighbours at a mean 1.73 Å.", "nearest_atoms_Å": ["Al 0.00 0.00 0.00", "N -0.03 0.98 -1.54", "N 1.44 -1.12 0.00", "N -1.48 -1.08 0.00", "N -0.03 0.98 1.54"]}, "Bader_charges_and_volumes_in_HSE06": "Al +2.51 e and 3.5 Å³", "elastic_dipole_eV": {"HSE06": [5.6, 7.9, 9.3, 0.0, 0.0, -0.5], "DD-r²SCAN": [5.8, 8.2, 9.6, 0.0, 0.0, -0.5], "r²SCAN": [5.6, 7.9, 9.1, 0.0, 0.0, -0.5]}, "relaxation_volume_Å3": {"HSE06": 4.7, "DD-r²SCAN": 4.6, "r²SCAN": 4.7}, "relaxation_volume_with_the_Fermi_level_at_the_conduction_band_Å3": {"HSE06": 2.5, "DD-r²SCAN": 2.4, "r²SCAN": 2.4}, "slopes_of_the_formation_energy": {"meV_per_%_of_biaxial_strain": {"(0 0 1)": {"HSE06": -98, "DD-r²SCAN": -101, "r²SCAN": -99}}, "meV_per_%_of_strain_under_uniaxial_stress": {"[1 0 0]": {"HSE06": -12, "DD-r²SCAN": -12, "r²SCAN": -13}, "[1 1 0]": {"HSE06": -30, "DD-r²SCAN": -32, "r²SCAN": -31}, "[0 1 0]": {"HSE06": -42, "DD-r²SCAN": -43, "r²SCAN": -43}}}}], "levels": [{"transition": "(0/-1)", "above_the_valence_band_eV": {"HSE06": 0.59, "DD-r²SCAN": 1.14, "r²SCAN": 0.18}, "growth_of_its_distance_from_the_valence_band_meV_per_GPa": {"HSE06": -2, "DD-r²SCAN": -2, "r²SCAN": 0}, "growth_of_its_distance_from_the_conduction_band_meV_per_GPa": {"HSE06": 16, "DD-r²SCAN": 16, "r²SCAN": 15}}], "agreement_of_the_methods": "Each of the defect's volumes and slopes has 3 methods. Of the 12 that aren't close to zero, they agree on every sign, and their range is a median 5% of the largest size.", "series_in_HSE06": {"hydrostatic_pressure": {"volume_change_%": [-1.5, 0.0, 1.5], "pressure_GPa": [3.96, 0.0, -3.74], "band_gap_eV": [5.837, 5.784, 5.731], "charge_0": {"change_in_formation_energy_meV": [120, 0, -120], "mean_distance_from_Al_to_its_4_nearest_N_Å": [1.824, 1.834, 1.844]}, "charge_-1": {"change_in_formation_energy_meV": [113, 0, -113], "mean_distance_from_Al_to_its_4_nearest_N_Å": [1.819, 1.83, 1.84]}, "(0/-1)_above_the_valence_band_eV": [0.585, 0.591, 0.598]}, "biaxial_strain_on_(0 0 1)": {"strain_%": [-2.0, -1.0, 0.0, 1.0, 2.0], "stress_GPa": [-12.24, -6.02, 0.0, 5.8, 11.34], "volume_change_per_unit_strain": 1.59, "band_gap_eV": [5.433, 5.61, 5.784, 5.918, 5.763], "rise_of_the_valence_top_beyond_its_mean_slope_meV": [2, 1, 0, 1, 4], "charge_0": {"change_in_formation_energy_meV": [321, 167, 0, -178, -366], "mean_distance_from_Al_to_its_4_nearest_N_Å": [1.814, 1.824, 1.834, 1.844, 1.855]}, "charge_-1": {"change_in_formation_energy_meV": [185, 95, 0, -100, -206], "mean_distance_from_Al_to_its_4_nearest_N_Å": [1.81, 1.819, 1.83, 1.84, 1.851]}, "(0/-1)_above_the_valence_band_eV": [0.456, 0.52, 0.591, 0.67, 0.752]}, "uniaxial_stress_along_[1 0 0]_unless_another_is_named": {"strain_%": [-1.0, 0.0, 1.0], "stress_GPa": [-3.38, 0.0, 3.43], "volume_change_per_unit_strain": 0.46, "band_gap_eV": [5.732, 5.784, 5.831], "charge_0": {"direction": ["[1 0 0]", null, "[0 1 0]"], "change_in_formation_energy_meV": [24, 0, -68], "mean_distance_from_Al_to_its_4_nearest_N_Å": [1.832, 1.834, 1.838]}, "charge_-1": {"direction": ["[1 0 0]", null, "[0 1 0]"], "change_in_formation_energy_meV": [8, 0, -45], "mean_distance_from_Al_to_its_4_nearest_N_Å": [1.828, 1.83, 1.834]}, "(0/-1)_above_the_valence_band_eV": [0.575, 0.591, 0.615]}}, "run_times": ["HSE06 relaxation and search for lower states of the perfect supercell, in the DFT code (168 atoms): 25 s on one H200.", "HSE06 relaxation and search for lower states, in the DFT code, 2 runs (168 atoms): 23 to 49 s each on one H200.", "HSE06 relaxations and searches for lower states under strain of the perfect supercell, in the DFT code, 4 runs (168 atoms): 36 to 72 s each on one H200.", "HSE06 relaxations and searches for lower states under strain, in the DFT code (168 atoms): 126 s on one H200.", "HSE06 relaxations and searches for lower states under strain, in the DFT code (168 atoms): 131 s on one H100.", "DD-r²SCAN relaxation and search for lower states of the perfect supercell, in the DFT code (168 atoms): 33 s on one H100.", "DD-r²SCAN relaxation and search for lower states, in the DFT code, 2 runs (168 atoms): 30 to 33 s each on one H100.", "r²SCAN relaxation and search for lower states of the perfect supercell, in the DFT code (168 atoms): 95 s on 8 vCPUs (AMD EPYC).", "r²SCAN relaxation and search for lower states, in the DFT code, 2 runs (168 atoms): 91 to 223 s each on 8 vCPUs (AMD EPYC)."]}